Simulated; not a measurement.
{"property": "local vibrational modes of a defect", "host": "wurtzite GaN", "formula": "GaN", "defect": "B on a site of Ga paired with Ca on a site of Ga", "symbol": "B_Ga–Ca_Ga", "charge": "0", "space_group_of_the_host": "P6_3mc", "series": ["Local modes of B on a site of Ga paired with another defect, in wurtzite GaN", "Local modes of B_Ga–Ca_Ga in wurtzite GaN, by charge", "Local modes of B_Ga–Ca_Ga(0) across hosts"], "method": "Every value is calculated by DFT, and not measured, in the plane-wave PAW program VASP 6.6.1, and is in the meta-GGA r²SCAN unless it's under another method's name. The cell has 72 sites, on the lattice of r²SCAN in our DFT code, with one mean-value k-point, a cutoff of 500 eV and the PAW files B_GW, Ca_sv_GW, Ga_d_GW and N_GW_new. Each run began with a rough one in PBEsol. The form and spin that it starts from were the lowest at this charge in HSE06, in a search of many sites, shapes and spins in our DFT code, on an earlier build, in which this charge is stable for some Fermi levels. That leaves out states whose carrier spreads into the host's bands. Such a search misses a lower form in about 4% of cases. r²SCAN relaxed that start, and moved the light atom (B#1) by ±0.02 Å along three axes. The other force constants began as the perfect supercell's in r²SCAN, with guessed springs for new bonds. Those that a local mode needs were then calculated, by further moves along it, until at least 95% of it lay along calculated moves. That analysis is by our own code. To compare methods, the screened hybrid HSE06 and the GGAs PBEsol and RPBE were each set to relax the defect in that cell, and to move it there along the highest of those modes, up to three (only the highest of a degenerate set), allowing for a small change in their shape. All keep that one lattice. Each method's own would change its values. There is no dispersion term, spin–orbit coupling, temperature or zero-point expansion of the lattice.", "lab_check": "For modes of heavier atoms, r²SCAN passed a check against 45 measured lines in semiconductors, with none in an oxide. It found no mode for one. Its harmonic values of the rest were 2.0% off on average and 9% at worst, and its changes between defects in one host were 8% off, with the right sign in 269 of the 270 that were over 3%. HSE06 was about 2% off, and PBEsol and RPBE 3 to 4% too low. Over both H and heavier atoms, 45 isotope shifts were 4.6% off. Most of the measured lines were read in abstracts, reviews and tables, and no mode in a gap of the host's bands was among them.", "known_error": "In 95 defects in oxides, nitrides and other crystals with wide gaps, a cell of about twice this size changed local modes by 0.5% on average and 2.6% at most, but for one that relaxed otherwise. A 2×2×2 k-mesh changed those of about 120 defects by 0.2% on average and 3% at most. Harder PAW files at 950 eV changed 115 defects' modes by 0.5% on average and 7% at most. Moving every atom changed three defects' by at most 0.2%. A mode near a band's edge can count as local in one cell and not in another, and one can be missed if it's weakly localised, above all in a gap, or if it lies mostly on a displaced neighbour. Under 1,000 cm⁻¹ HSE06's values, which come from its forces, are now and then rough. ", "definitions": "A local mode here lies outside the perfect crystal's phonon bands (over 1% above their top, or in a gap and 2.5% clear of them), and has at least 30% of its kinetic energy on the light atoms and their neighbours. The defect's other atoms may have modes of their own, which are given apart, and only where they were calculated and lie over 2% above the bands. The point group is that of the atoms within about 3 Å of the defect, to 0.05 Å. Modes that it makes degenerate are given as one, at their mean, since the cell's shape and its k-points can split them, and can lower the point group too. Wavenumbers are harmonic unless they're called anharmonic, and are for each element's commonest isotope. Whether a mode shows in infrared absorption or Raman scattering isn't calculated. A light atom's force constants and own wavenumbers are with every other atom held, along its three principal axes, and aren't lines of a spectrum. Its quartiles are those of the wavenumbers among which its kinetic energy along that axis is shared once all atoms move. Inside the host's bands these are rough, since they rest mostly on the perfect crystal's force constants, and are no sharp lines. A small v is a vacancy.", "structure_in_r²SCAN": {"shape": "One B lies 0.65 Å from a 4-fold site of Ga, with 3 N at 1.44 to 1.54 Å. One Ca lies on a 4-fold site of Ga, with 4 N at 2.22 to 2.28 Å. Those two atoms are 3.25 Å apart.", "point_group": "Cs", "atoms_Å": {"B#1": "0.000 0.000 0.000", "N#2": "0.005 0.205 1.427", "N#3": "1.343 -0.275 -0.696", "N#4": "-1.350 -0.255 -0.692", "Ca#5": "-0.006 2.328 2.264", "N#6": "-1.819 3.496 1.752", "N#7": "-0.005 2.736 -0.815"}, "largest_force_left_eV/Å": 0.003}, "electrons_in_r²SCAN": {"net_spin_μB": 1, "moments_in_the_atoms'_spheres_μB": {"N#7": 0.58}, "least_gap_within_one_spin_at_the_k_point_eV": 0.85, "energies_of_other_net_spins_above_it_unrelaxed_eV": {"3 μB": 3.47}}, "top_of_the_host's_phonon_bands_in_r²SCAN": "742 cm⁻¹, from the force constants of a perfect cell of 156 sites. Those lack the long-range field of the longest longitudinal optical waves, which may lie higher, or in a gap. Without that field a gap among the optical bands can also close, and a mode in it then isn't listed.", "local_modes": [{"r²SCAN_wavenumber_cm⁻¹": 1127, "degeneracy": 1, "lies": "52% above the host's phonon bands", "motion": "It mainly stretches N#2–B#1.", "shares_of_its_kinetic_energy": {"B#1": 0.61, "N#2": 0.36}, "moves_for_a_longest_of_1": {"B#1": "0.00 -0.15 -0.99", "N#2": "0.00 0.08 0.68", "N#3": "0.00 0.00 0.09", "N#4": "-0.01 0.00 0.09"}, "changes_of_bonds_with_those_moves": {"B#1–N#2": 1.68, "B#1–N#3": -0.52, "B#1–N#4": -0.5}, "direction_of_B#1's_move": "9° from the c axis", "isotopes_in_r²SCAN": [{"change": "¹⁰B in place of ¹¹B at B#1", "wavenumber_cm⁻¹": 1161, "shift_cm⁻¹": 34.2}, {"change": "¹⁵N in place of ¹⁴N at N#2", "wavenumber_cm⁻¹": 1113, "shift_cm⁻¹": -13.4}], "by_method_cm⁻¹": {"r²SCAN": 1127, "HSE06": 1146, "PBEsol": 1091, "RPBE": 1102}, "methods'_range_as_%_of_their_mean": 4.9}, {"r²SCAN_wavenumber_cm⁻¹": 920, "degeneracy": 1, "lies": "24% above the host's phonon bands", "shares_of_its_kinetic_energy": {"B#1": 0.66, "N#3": 0.14, "N#4": 0.12, "N#2": 0.03}, "moves_for_a_longest_of_1": {"B#1": "-1.00 0.01 0.00", "N#2": "0.19 0.00 0.01", "N#3": "0.37 -0.02 -0.16", "N#4": "0.35 0.01 0.14"}, "changes_of_bonds_with_those_moves": {"B#1–N#3": 1.28, "B#1–N#4": -1.25}, "direction_of_B#1's_move": "90° from the c axis", "isotopes_in_r²SCAN": [{"change": "¹⁰B in place of ¹¹B at B#1", "wavenumber_cm⁻¹": 950, "shift_cm⁻¹": 30.0}], "by_method_cm⁻¹": {"r²SCAN": 920, "HSE06": 946, "PBEsol": 920, "RPBE": 936}, "methods'_range_as_%_of_their_mean": 2.8}, {"r²SCAN_wavenumber_cm⁻¹": 838, "degeneracy": 1, "lies": "13% above the host's phonon bands", "motion": "It's mostly a motion of other atoms, with under a tenth of its kinetic energy on B#1.", "shares_of_its_kinetic_energy": {"N#4": 0.34, "N#3": 0.33, "N#2": 0.21, "B#1": 0.07}, "moves_for_a_longest_of_1": {"B#1": "0.04 0.13 0.49", "N#2": "-0.02 0.17 0.78", "N#3": "0.67 -0.12 -0.72", "N#4": "-0.70 -0.10 -0.71", "Ca#5": "0.00 -0.05 -0.02", "N#6": "-0.02 0.04 0.03"}, "changes_of_bonds_with_those_moves": {"B#1–N#2": 0.29, "B#1–N#3": 1.14, "B#1–N#4": 1.22}, "isotopes_in_r²SCAN": [{"change": "¹⁰B in place of ¹¹B at B#1", "wavenumber_cm⁻¹": 840, "shift_cm⁻¹": 2.5}], "by_method_cm⁻¹": {"r²SCAN": 838, "HSE06": 848, "PBEsol": 809, "RPBE": 825}, "methods'_range_as_%_of_their_mean": 4.8}, {"r²SCAN_wavenumber_cm⁻¹": 752, "degeneracy": 1, "lies": "1% above the host's phonon bands, but so near them that the longest longitudinal optical waves, which the cell lacks, may reach it", "motion": "It's mostly a motion of other atoms, with under a tenth of its kinetic energy on B#1.", "shares_of_its_kinetic_energy": {"N#2": 0.38, "N#4": 0.16, "N#3": 0.16, "N#6": 0.08}, "moves_for_a_longest_of_1": {"B#1": "0.14 0.01 0.00", "N#2": "-1.00 -0.01 0.00", "N#3": "0.21 -0.08 -0.61", "N#4": "0.21 0.07 0.62", "N#6": "-0.25 -0.39 0.00"}, "changes_of_bonds_with_those_moves": {"B#1–N#3": 0.35, "B#1–N#4": -0.35}, "isotopes_in_r²SCAN": [{"change": "¹⁵N in place of ¹⁴N at N#2", "no_value": "It then mixes with other modes, or no longer counts as local."}]}, {"r²SCAN_wavenumber_cm⁻¹": 503, "degeneracy": 1, "lies": "in the gap between the host's phonon bands, from 342 to 538 cm⁻¹", "motion": "It's mostly a motion of other atoms, with under a tenth of its kinetic energy on B#1.", "shares_of_its_kinetic_energy": {"N#3": 0.41, "N#2": 0.34, "Ca#5": 0.06, "N#4": 0.03}, "moves_for_a_longest_of_1": {"B#1": "-0.01 0.00 0.13", "N#2": "0.10 0.91 -0.02", "N#3": "-0.07 -0.98 0.17", "N#4": "-0.02 0.21 0.19", "Ca#5": "-0.01 -0.19 -0.11"}, "changes_of_bonds_with_those_moves": {"B#1–N#3": 0.1}}, {"r²SCAN_wavenumber_cm⁻¹": 502, "degeneracy": 1, "lies": "in the gap between the host's phonon bands, from 342 to 538 cm⁻¹", "motion": "It's mostly a motion of other atoms, with under a tenth of its kinetic energy on B#1.", "shares_of_its_kinetic_energy": {"N#4": 0.5, "N#2": 0.19, "N#3": 0.13, "Ca#5": 0.03}, "moves_for_a_longest_of_1": {"B#1": "0.03 0.01 0.08", "N#2": "-0.09 0.61 -0.02", "N#3": "0.07 0.48 0.14", "N#4": "0.05 -0.99 0.11", "Ca#5": "0.02 -0.12 -0.07"}, "changes_of_bonds_with_those_moves": {"B#1–N#4": 0.13}, "isotopes_in_r²SCAN": [{"change": "¹⁵N in place of ¹⁴N at N#4", "wavenumber_cm⁻¹": 493, "shift_cm⁻¹": -8.4}]}, {"r²SCAN_wavenumber_cm⁻¹": 453, "degeneracy": 1, "lies": "in the gap between the host's phonon bands, from 342 to 538 cm⁻¹", "shares_of_its_kinetic_energy": {"B#1": 0.28, "N#2": 0.22, "N#4": 0.14, "N#3": 0.14}, "moves_for_a_longest_of_1": {"B#1": "0.00 0.83 -0.56", "N#2": "0.00 0.61 -0.49", "N#3": "0.05 0.50 -0.36", "N#4": "-0.05 0.51 -0.36", "Ca#5": "0.00 -0.11 -0.04"}, "direction_of_B#1's_move": "56° from the c axis", "isotopes_in_r²SCAN": [{"change": "¹⁰B in place of ¹¹B at B#1", "wavenumber_cm⁻¹": 459, "shift_cm⁻¹": 5.7}]}, {"r²SCAN_wavenumber_cm⁻¹": 439, "degeneracy": 1, "lies": "in the gap between the host's phonon bands, from 342 to 538 cm⁻¹", "shares_of_its_kinetic_energy": {"B#1": 0.2, "N#2": 0.19, "N#3": 0.19, "N#4": 0.19, "Ca#5": 0.05}, "moves_for_a_longest_of_1": {"B#1": "0.01 0.62 0.79", "N#2": "-0.01 0.19 0.85", "N#3": "-0.09 0.65 0.58", "N#4": "0.13 0.65 0.56", "Ca#5": "0.00 -0.24 -0.10", "N#6": "0.05 -0.03 0.03", "N#7": "0.00 -0.06 0.00"}, "isotopes_in_r²SCAN": [{"change": "¹⁰B in place of ¹¹B at B#1", "wavenumber_cm⁻¹": 443, "shift_cm⁻¹": 3.9}]}, {"r²SCAN_wavenumber_cm⁻¹": 434, "degeneracy": 1, "lies": "in the gap between the host's phonon bands, from 342 to 538 cm⁻¹", "shares_of_its_kinetic_energy": {"N#3": 0.29, "N#4": 0.28, "B#1": 0.19, "N#2": 0.06}, "moves_for_a_longest_of_1": {"B#1": "0.93 -0.01 -0.01", "N#2": "0.45 -0.01 -0.01", "N#3": "1.00 -0.04 0.09", "N#4": "0.98 0.03 -0.11"}, "isotopes_in_r²SCAN": [{"change": "¹⁰B in place of ¹¹B at B#1", "wavenumber_cm⁻¹": 437, "shift_cm⁻¹": 3.8}]}], "light_atoms_in_r²SCAN": [{"atom": "B#1", "neighbours_Å": {"N#2": 1.442, "N#3": 1.537, "N#4": 1.538}, "principal_axes": [{"axis": "-0.01 0.17 0.99", "force_constant_eV/Å²": 36.0, "own_wavenumber_cm⁻¹": 942, "quartiles_cm⁻¹": [450, 1130, 1130]}, {"axis": "1.00 -0.01 0.01", "force_constant_eV/Å²": 25.7, "own_wavenumber_cm⁻¹": 796, "quartiles_cm⁻¹": [530, 920, 920]}, {"axis": "0.01 0.99 -0.17", "force_constant_eV/Å²": 16.1, "own_wavenumber_cm⁻¹": 631, "quartiles_cm⁻¹": [450, 700, 730]}]}], "bonds_by_method_Å": {"B#1–N#2": {"r²SCAN": 1.442, "HSE06": 1.442, "PBEsol": 1.455, "RPBE": 1.453}}, "host_crystal": {"primitive_cell_Å": ["3.1839 0.0000 0.0000", "-1.5920 2.7574 0.0000", "0.0000 0.0000 5.1846"], "supercell_matrices": {"72 sites": [[-2, 1, 1], [2, -1, 1], [3, 3, 1]]}}, "run_times": ["r²SCAN relaxation, force constants and local modes, in VASP, in the small cell (72 atoms): 18,029 s on 16 vCPUs (Intel Xeon).", "HSE06 relaxation and displacements, in VASP, in the small cell (72 atoms): 6,304 s on 32 vCPUs (Intel Xeon).", "PBEsol relaxation and displacements, in VASP, in the small cell (72 atoms): 1,372 s on 16 vCPUs (Intel Xeon).", "RPBE relaxation and displacements, in VASP, in the small cell (72 atoms): 1,147 s on 16 vCPUs (AMD EPYC).", "r²SCAN single point at another spin, in VASP, in the small cell (72 atoms): 236 s on 16 vCPUs (AMD EPYC)."]}